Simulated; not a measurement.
{"material": "P6₃/mmc Mg(0001) on Pm-3m SrTiO₃(100)", "family": "metals on semiconductors and insulators", "design": {"substrate": "SrTiO3", "film": "Mg", "fit": 1}, "method": "One abrupt interface between two stoichiometric slabs in vacuum, at 0 K, with the film strained to the substrate. Each crystal was relaxed beforehand in r²SCAN+rVV10 in VASP. The learned potential PET-MAD ranked its faces and endings, and with D3 chose the arrangement, and but for a ferromagnet set the film's thinning and inner displacements and each slab's far face, which DFT holds as they are. r²SCAN+rVV10 in our DFT code (PAW, 480 eV, dipole correction) relaxed up to 6 Å on each side of the interface, and the same atoms of each slab alone, for up to three pairs of endings. The values are those of the pair with the highest work of separation less what its two cuts cost in the potential. Band edges are those of the unstrained bulk crystals in HSE06, plus any spin–orbit shift from r²SCAN in VASP, lined up by the atoms' potentials in each slab's middle, and followed to the interface along any field there.", "check_against_measurements": {"summary": "The barriers were compared with published measurements on 249 pairs, whatever face was measured and with a pair's two barriers related by its measured gap, and were 0.45 eV off for electrons and 0.53 for holes (root mean square), with the largest misses on wide gaps. Their differences between two substrates under one metal beat predicting none, though for electrons only narrowly without the gaps of over 5 eV, but those between two metals on one substrate didn't: they were 0.44 eV off against 0.38, though 70% of those measured at 0.2 eV or more had the right sign. The works were compared with those of 62 pairs, mostly from liquid drops on ceramics or glass and then raised by 28% (the median by which the solid metals' calculated surface energies exceed their liquids' measured surface tensions), and were 0.76 J/m² too high on average, most of all on nitrides, SiC and diamond, and their differences were worse than predicting none (1.04 against 0.54 J/m²). The dipole is unchecked. Where two metals' barriers were calculated to differ by 0.65 eV or more, the measured difference was typically a third of that, so a ranking of metals is the calculation's, and may not hold in real contacts. The 25 electron barriers that were calculated at 0.6 eV or less, with 1.5 eV or more for holes, were 0.5 eV too low on average. About a fifth of the library was added after this comparison: most of its magnets, ordered alloys and semimetals, every crystal of over 24 atoms, and those with Pr, Nd or a noble gas. Eleven electron barriers with those metals, seven of them Cr's, were then 0.77 eV off, or 0.43 without Cr on BN, which was 2.2 eV too low. Three more were stopped unfinished.", "properties": {"electron barrier": {"bar": "missed, with an error in a change of substrate of 0.63 eV, against a bar of 0.40 and 1.31 for predicting no change", "least_change_taken_as_resolved": "0.65 eV"}, "hole barrier": {"bar": "missed, with an error in a change of substrate of 0.80 eV, against a bar of 0.40 and 1.71 for predicting no change", "least_change_taken_as_resolved": "0.8 eV"}}, "failed": {"a barrier's change between two metals on one substrate": "an error of 0.44 eV, against a bar of 0.40 and 0.38 for predicting no change", "work of separation": "an error in a change of 1.04 J/m², against a bar of 0.45 and 0.54 for predicting no change"}}, "warnings": ["Nothing tests whether the two crystals would react, or whether this interface could be grown. Other faces, endings or oxygen contents can give very different values."], "caution": "Some of these results are doubtful; see the notes after them.", "substrate": {"formula": "SrTiO3", "space_group": "Pm-3m", "lattice_lengths_A": [3.902, 3.902, 3.902], "face": "(100)", "cells_in_the_ending": 1, "outer_planes_before_relaxing": "TiO₂, SrO at 2.0 Å", "hse06_gap_eV": 3.34, "spin_orbit_coupling_included": true, "bare_ionisation_energy_eV": 7.16, "bare_electron_affinity_eV": 3.83}, "film": {"formula": "Mg", "space_group": "P6_3/mmc", "lattice_lengths_A": [3.142, 3.142, 5.236], "face": "(0001)", "cells_in_the_ending": 1, "outer_planes_before_relaxing": "Mg, Mg at 2.6 Å", "bare_work_function_eV": 3.9}, "fit": "9 cells of Mg(0001) on 5 of SrTiO₃(100), with [1-100] along [011], in 76.1 Å² and 170 atoms; the film is strained by +1.4% and −2.4% in the plane and +0.3% along its normal", "values": {"electron_barrier_eV": 0.05, "hole_barrier_eV": 3.28, "work_of_separation_J_per_m2": 1.18, "shortest_distance_across_A": 1.96, "interface_dipole_eV": 0.02}, "standard_errors": {"electron_barrier_eV": 0.2, "hole_barrier_eV": 0.2}, "definitions": {"electron_barrier_eV": "The substrate's conduction edge less the Fermi level.", "hole_barrier_eV": "The Fermi level less the substrate's valence edge.", "work_of_separation_J_per_m2": "The energy to part the interface into two relaxed slabs, with the film still strained.", "shortest_distance_across_A": "The shortest distance between an atom of the substrate and one of the film.", "interface_dipole_eV": "How far joining raises the film's levels against the substrate's, from where a common vacuum level puts them.", "standard_errors": "Rough allowances for tied endings, a field in a slab or charge in r²SCAN's bands. They aren't statistical, and leave out the method's own error."}, "search": ["the learned potential PET-MAD, with D3's dispersion, relaxed 32 placings of 2 pairs of endings, and has a work of separation of 1.44 J/m² for this one", "SrTiO₃ ends, before relaxing and in one cell of its face, in TiO₂, SrO at 2.0 Å", "Mg ends, before relaxing and in one cell of its face, in Mg, Mg at 2.6 Å"], "other_endings": ["in the same DFT with SrTiO₃ ending in SrO, TiO₂ at 2.0 Å, which ranks 0.36 J/m² behind: electron barrier 0.23 eV, hole barrier 3.11 eV, dipole +2.42 eV and work of separation 0.82 J/m²"], "bonding": "shortest distance across 1.96 Å (Mg–O, the film's atom first); contacts within 1.17 times their covalent radii and 0.7 Å of both atoms' shortest: Mg–O 15.8 per nm² at 1.96–2.26 Å, Mg–Ti 1.3 per nm² at 2.85 Å", "structure": {"cell_A": [[3.902, 3.902, 0.0], [-11.706, 7.804, 0.0], [0.0, 0.0, 43.2]], "symbols": "Sr O Ti O O Sr O Ti O O Sr O Ti O O Sr O Ti O O Sr O Ti O O Sr O Ti O O Sr O Ti O O Sr O Ti O O Sr O Ti O O Sr O Ti O O Sr O Ti O O Sr O Ti O O Sr O Ti O O Sr O Ti O O Sr O Ti O O Sr O Ti O O Sr O Ti O O Sr O Ti O O Sr O Ti O O Sr O Ti O O Sr O Ti O O Sr O Ti O O Sr O Ti O O Sr O Ti O O Sr O Ti O O Mg Mg Mg Mg Mg Mg Mg Mg Mg Mg Mg Mg Mg Mg Mg Mg Mg Mg Mg Mg Mg Mg Mg Mg Mg Mg Mg Mg Mg Mg Mg Mg Mg Mg Mg Mg Mg Mg Mg Mg Mg Mg Mg Mg Mg", "substrate_atoms": 125, "positions_from_the_learned_potential_A": [[-7.8, 7.81, 6.71], [-5.86, 9.75, 6.51], [-5.85, 9.76, 8.41], [-7.81, 9.75, 8.45], [-5.85, 7.8, 8.45], [-7.8, 7.8, 10.46], [-5.85, 9.75, 10.42], [-5.85, 9.76, 12.35], [-7.8, 9.76, 12.35], [-5.85, 7.8, 12.35], [-7.8, 7.8, 14.3], [-5.85, 9.76, 14.3], [-5.85, 9.76, 16.25], [-7.8, 9.76, 16.25], [-5.85, 7.8, 16.25], [-7.8, 7.8, 18.2], [-5.85, 9.76, 18.2], [-5.86, 9.76, 20.09], [-7.8, 9.74, 20.17], [-5.82, 7.82, 20.22], [-7.76, 7.8, 22.01], [-5.96, 9.83, 22.23], [-5.62, 9.75, 24.05], [-6.61, 10.05, 25.68], [-6.09, 7.88, 24.15], [-3.9, 3.9, 6.71], [-1.95, 5.85, 6.51], [-1.95, 5.85, 8.41], [-3.9, 5.85, 8.45], [-1.95, 3.9, 8.45], [-3.9, 3.9, 10.46], [-1.95, 5.85, 10.42], [-1.95, 5.85, 12.35], [-3.9, 5.85, 12.35], [-1.95, 3.9, 12.35], [-3.9, 3.9, 14.3], [-1.95, 5.85, 14.3], [-1.95, 5.85, 16.25], [-3.9, 5.85, 16.25], [-1.95, 3.9, 16.25], [-3.9, 3.9, 18.2], [-1.95, 5.85, 18.2], [-1.94, 5.86, 20.12], [-3.9, 5.85, 20.2], [-1.93, 3.9, 20.21], [-3.91, 3.96, 22.02], [-1.89, 5.88, 22.15], [-1.91, 5.94, 24.08], [-3.86, 6.18, 24.19], [-2.21, 3.95, 24.16], [-3.9, 7.81, 6.71], [-5.86, 5.85, 6.51], [-5.85, 5.85, 8.41], [-7.81, 5.85, 8.45], [-1.95, 7.8, 8.45], [-3.9, 7.8, 10.46], [-5.85, 5.85, 10.42], [-5.85, 5.85, 12.35], [-7.8, 5.85, 12.35], [-5.85, 3.9, 12.35], [-3.9, 7.8, 14.3], [-5.85, 5.85, 14.3], [-5.85, 5.85, 16.25], [-7.8, 5.85, 16.25], [-5.85, 3.9, 16.25], [-3.9, 7.8, 18.2], [-5.85, 5.85, 18.2], [-5.85, 5.85, 20.13], [-7.82, 5.88, 20.22], [-5.86, 3.91, 20.17], [-3.85, 7.79, 22.04], [-5.85, 5.82, 22.16], [-5.73, 5.9, 24.09], [-7.72, 5.58, 24.29], [-5.45, 3.87, 24.24], [-11.7, 7.81, 6.71], [-9.76, 9.75, 6.51], [1.95, 1.95, 8.41], [-0.0, 1.95, 8.45], [-9.76, 7.8, 8.45], [-11.7, 7.8, 10.46], [-9.76, 9.75, 10.42], [1.95, 1.95, 12.35], [0.0, 1.95, 12.35], [-9.76, 7.8, 12.35], [0.0, 0.0, 14.3], [1.95, 1.95, 14.3], [1.95, 1.95, 16.25], [0.0, 1.95, 16.25], [-9.76, 7.8, 16.25], [0.0, 0.0, 18.2], [1.95, 1.95, 18.2], [1.93, 1.94, 20.09], [-0.0, 1.94, 20.16], [-9.76, 7.79, 20.15], [3.84, 3.9, 21.97], [-9.76, 9.7, 22.1], [1.78, 1.86, 23.95], [-0.02, 2.13, 24.16], [-9.33, 7.88, 24.13], [0.0, 3.9, 6.71], [-1.95, 1.95, 6.51], [-1.95, 1.95, 8.41], [-0.0, 5.85, 8.45], [1.95, 3.9, 8.45], [0.0, 3.9, 10.46], [-1.95, 1.95, 10.42], [-1.95, 1.95, 12.35], [-0.0, 5.85, 12.35], [1.95, 3.9, 12.35], [0.0, 3.9, 14.3], [-1.95, 1.95, 14.3], [-1.95, 1.95, 16.25], [-0.0, 5.85, 16.25], [1.95, 3.9, 16.25], [0.0, 3.9, 18.2], [-1.95, 1.95, 18.2], [-1.96, 1.96, 20.11], [0.01, 5.87, 20.17], [1.94, 3.89, 20.17], [-0.02, 3.96, 22.02], [-1.93, 1.86, 22.15], [-2.0, 2.16, 24.03], [0.15, 5.43, 24.25], [2.73, 3.37, 24.25], [-4.29, 6.38, 36.69], [-2.52, 5.97, 34.07], [-4.29, 6.38, 31.47], [-2.46, 5.99, 28.91], [-4.05, 6.39, 26.34], [-6.46, 8.54, 36.69], [-4.69, 8.14, 34.07], [-6.46, 8.54, 31.47], [-4.68, 8.13, 28.89], [-6.49, 8.17, 26.23], [-7.33, 5.51, 36.69], [-5.56, 5.11, 34.07], [-7.33, 5.51, 31.47], [-5.54, 5.16, 28.93], [-7.45, 5.45, 26.42], [-8.63, 10.71, 36.69], [-6.86, 10.31, 34.07], [-8.63, 10.71, 31.47], [-6.86, 10.3, 28.93], [-8.46, 10.79, 26.15], [-9.5, 7.68, 36.69], [-7.73, 7.27, 34.07], [-9.49, 7.68, 31.47], [-7.77, 7.29, 28.86], [-9.52, 7.79, 26.25], [0.91, 5.07, 36.69], [2.68, 4.67, 34.07], [0.91, 5.08, 31.47], [2.69, 4.65, 28.82], [0.59, 5.1, 26.31], [0.04, 2.04, 36.69], [-9.89, 9.44, 34.07], [0.04, 2.04, 31.47], [-9.88, 9.46, 28.81], [-0.05, 2.09, 26.31], [-1.26, 7.24, 36.69], [-3.39, 2.94, 34.07], [-1.26, 7.24, 31.47], [-3.39, 2.97, 28.92], [-5.16, 3.63, 26.33], [-2.12, 4.21, 36.69], [-0.36, 3.81, 34.07], [-2.12, 4.21, 31.47], [-0.34, 3.79, 28.9], [-2.19, 4.09, 26.36]], "relaxed_positions_A": [[-7.8, 7.81, 6.71], [-5.86, 9.75, 6.51], [-5.85, 9.76, 8.41], [-7.81, 9.75, 8.45], [-5.85, 7.8, 8.45], [-7.8, 7.8, 10.46], [-5.85, 9.75, 10.42], [-5.85, 9.76, 12.35], [-7.8, 9.76, 12.35], [-5.85, 7.8, 12.35], [-7.8, 7.8, 14.3], [-5.85, 9.76, 14.3], [-5.85, 9.76, 16.25], [-7.8, 9.76, 16.25], [-5.85, 7.8, 16.25], [-7.8, 7.8, 18.2], [-5.85, 9.76, 18.2], [-5.85, 9.76, 20.11], [-7.81, 9.75, 20.19], [-5.83, 7.82, 20.22], [-7.76, 7.82, 22.0], [-5.94, 9.83, 22.24], [-5.61, 9.78, 24.06], [-6.61, 10.05, 25.69], [-6.1, 7.88, 24.16], [-3.9, 3.9, 6.71], [-1.95, 5.85, 6.51], [-1.95, 5.85, 8.41], [-3.9, 5.85, 8.45], [-1.95, 3.9, 8.45], [-3.9, 3.9, 10.46], [-1.95, 5.85, 10.42], [-1.95, 5.85, 12.35], [-3.9, 5.85, 12.35], [-1.95, 3.9, 12.35], [-3.9, 3.9, 14.3], [-1.95, 5.85, 14.3], [-1.95, 5.85, 16.25], [-3.9, 5.85, 16.25], [-1.95, 3.9, 16.25], [-3.9, 3.9, 18.2], [-1.95, 5.85, 18.2], [-1.94, 5.87, 20.12], [-3.9, 5.85, 20.21], [-1.94, 3.9, 20.22], [-3.9, 3.97, 22.02], [-1.91, 5.88, 22.17], [-1.85, 5.96, 24.05], [-3.86, 6.2, 24.21], [-2.2, 3.94, 24.16], [-3.9, 7.81, 6.71], [-5.86, 5.85, 6.51], [-5.85, 5.85, 8.41], [-7.81, 5.85, 8.45], [-1.95, 7.8, 8.45], [-3.9, 7.8, 10.46], [-5.85, 5.85, 10.42], [-5.85, 5.85, 12.35], [-7.8, 5.85, 12.35], [-5.85, 3.9, 12.35], [-3.9, 7.8, 14.3], [-5.85, 5.85, 14.3], [-5.85, 5.85, 16.25], [-7.8, 5.85, 16.25], [-5.85, 3.9, 16.25], [-3.9, 7.8, 18.2], [-5.85, 5.85, 18.2], [-5.84, 5.86, 20.13], [-7.81, 5.88, 20.23], [-5.86, 3.91, 20.18], [-3.85, 7.81, 22.04], [-5.86, 5.81, 22.19], [-5.71, 5.96, 24.06], [-7.73, 5.58, 24.34], [-5.43, 3.88, 24.25], [-11.7, 7.81, 6.71], [-9.76, 9.75, 6.51], [1.95, 1.95, 8.41], [-0.0, 1.95, 8.45], [-9.76, 7.8, 8.45], [-11.7, 7.8, 10.46], [-9.76, 9.75, 10.42], [1.95, 1.95, 12.35], [0.0, 1.95, 12.35], [-9.76, 7.8, 12.35], [0.0, 0.0, 14.3], [1.95, 1.95, 14.3], [1.95, 1.95, 16.25], [0.0, 1.95, 16.25], [-9.76, 7.8, 16.25], [0.0, 0.0, 18.2], [1.95, 1.95, 18.2], [1.93, 1.94, 20.09], [-0.01, 1.94, 20.17], [-9.76, 7.8, 20.15], [3.84, 3.89, 21.95], [-9.8, 9.69, 22.13], [1.79, 1.86, 23.96], [-0.01, 2.15, 24.19], [-9.3, 7.88, 24.16], [0.0, 3.9, 6.71], [-1.95, 1.95, 6.51], [-1.95, 1.95, 8.41], [-0.0, 5.85, 8.45], [1.95, 3.9, 8.45], [0.0, 3.9, 10.46], [-1.95, 1.95, 10.42], [-1.95, 1.95, 12.35], [0.0, 5.85, 12.35], [1.95, 3.9, 12.35], [0.0, 3.9, 14.3], [-1.95, 1.95, 14.3], [-1.95, 1.95, 16.25], [0.0, 5.85, 16.25], [1.95, 3.9, 16.25], [0.0, 3.9, 18.2], [-1.95, 1.95, 18.2], [-1.95, 1.96, 20.11], [0.01, 5.87, 20.19], [1.94, 3.89, 20.18], [-0.01, 3.95, 22.0], [-1.92, 1.85, 22.18], [-1.99, 2.15, 24.02], [0.12, 5.46, 24.26], [2.8, 3.31, 24.26], [-4.27, 6.39, 36.83], [-2.5, 5.99, 34.21], [-4.27, 6.39, 31.61], [-2.45, 6.02, 29.02], [-4.04, 6.39, 26.38], [-6.44, 8.56, 36.83], [-4.67, 8.16, 34.21], [-6.44, 8.56, 31.61], [-4.66, 8.14, 28.96], [-6.45, 8.19, 26.3], [-7.31, 5.52, 36.83], [-5.54, 5.12, 34.21], [-7.31, 5.52, 31.61], [-5.51, 5.16, 29.04], [-7.38, 5.46, 26.46], [-8.61, 10.72, 36.83], [-6.84, 10.32, 34.21], [-8.61, 10.73, 31.61], [-6.84, 10.31, 29.06], [-8.44, 10.8, 26.2], [-9.47, 7.69, 36.83], [-7.71, 7.29, 34.21], [-9.47, 7.69, 31.61], [-7.75, 7.29, 28.95], [-9.5, 7.77, 26.32], [0.93, 5.09, 36.83], [2.7, 4.69, 34.21], [0.93, 5.09, 31.61], [2.7, 4.66, 28.94], [0.66, 5.1, 26.4], [0.06, 2.05, 36.83], [-9.87, 9.46, 34.21], [0.06, 2.05, 31.61], [-9.87, 9.46, 28.93], [-0.03, 2.09, 26.36], [-1.24, 7.26, 36.83], [-3.37, 2.95, 34.21], [-1.24, 7.26, 31.61], [-3.36, 2.98, 29.0], [-5.12, 3.61, 26.37], [-2.1, 4.22, 36.83], [-0.33, 3.82, 34.21], [-2.1, 4.22, 31.61], [-0.33, 3.81, 29.0], [-2.15, 4.12, 26.41]], "largest_force_eV_per_A": 0.051}, "notes_on_the_results": {"known_limit": "The crystals have begun to react or mix, which the values include, where atoms have lost at least half of their shortest bonds to their own crystal and are bonded to the other: 2 O of SrTiO₃ (from Ti to Mg). Against measurements of liquid metals on crystals with a gap, this method's works of separation did worse than predicting no change. They are those of ideal, clean faces, and can be many times the measured ones, above all on diamond, SiC and nitrides. Where a line on other endings gives only their values, their warnings weren't printed. Such an ending may have a field, charge in its bands, next to no gap or rearranged atoms, as about half of those in a test of junctions did.", "warnings": ["The Fermi level has reached r²SCAN's own conduction band, whose carriers hold it back, so the barriers are less sure. The edges are read just behind the relaxed atoms.", "The interface has rearranged, moving an atom of O in SrTiO₃ by 2.0 Å. The work includes that, and another search could end elsewhere."]}, "run_times": ["structure search with the learned potential PET-MAD and D3 (170 atoms): 586 s on 16 vCPUs (AMD EPYC).", "r²SCAN+rVV10 potentials and edges of a bulk crystal in our DFT code (5 atoms): 4 s on 16 vCPUs (AMD EPYC).", "HSE06 band edges of a bulk crystal in our DFT code (5 atoms): 5 s on 16 vCPUs (Intel Xeon).", "r²SCAN+rVV10 relaxation of a slab in our DFT code, 5 runs (45 to 170 atoms): 31 to 846 s each on 16 vCPUs (AMD EPYC, Intel Xeon).", "r²SCAN+rVV10 single point of a slab in our DFT code, 5 runs (45 to 170 atoms): 39 to 333 s each on 16 vCPUs (AMD EPYC, Intel Xeon)."]}